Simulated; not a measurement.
{"formula": "La2AgAl7", "space_group": "P4mm", "property": "Bader charges", "method": {"name": "r²SCAN, with Bader's analysis of the density", "program": "our DFT code", "known_error": "In our tests on over 100 crystals, our DFT code's and VASP's mean charges of an element differed by 0.01 e in the median, and by about 0.3 e at most, in perchlorates, where our DFT code's match a calculation with all the electrons."}, "notes": ["Sites are numbered by element in the order of the structure's list, and are given only where an element's atoms differ by 0.05 e or more.", "A Bader charge is not an oxidation state: in a salt it's usually smaller, and in an alloy it also counts how the atoms share the space.", "Our own script averages the atoms' charges, and gives any maximum of the density on a bond between two like atoms of a non-metal or metalloid to those atoms.", "Electrons between the atoms, as in an electride, count as an atom's unless the density has a maximum there."], "values": {"mean_charges_e": {"La": 1.38, "Ag": -2.15, "Al": -0.09}, "charges_of_unlike_sites_e": {"La1": 1.34, "La2": 1.42, "Al1": -0.07, "Al2": -0.85, "Al3": -0.53, "Al4": -0.17, "Al5": 0.59}, "mean_basin_volumes_Å3": {"La": 23.7, "Ag": 30.0, "Al": 19.1}}, "structure": {"cell": {"a": 4.36, "c": 11.12}, "sites": [["La", "1a", 0, 0, 0], ["La", "1b", 0.5, 0.5, 0.4911], ["Ag", "1a", 0, 0, 0.619], ["Al", "1a", 0, 0, 0.3905], ["Al", "1b", 0.5, 0.5, 0.1156], ["Al", "1b", 0.5, 0.5, 0.886], ["Al", "2c", 0.5, 0, 0.2506], ["Al", "2c", 0.5, 0, 0.7475]], "relaxed_in": "r²SCAN", "starting_structure": "a guess, made by putting other elements into another crystal's structure, and relaxing or resizing it with learned potentials"}, "ground_state": {"method": "r²SCAN", "program": "our DFT code", "energy_above_hull_meV_per_atom": 0, "magnetic_order": "none"}, "run_times": {"this_property": ["Our DFT code, r²SCAN single point with Bader charges (10 atoms, 384 k-points): 23 s on 4 vCPUs (AMD EPYC)."]}}